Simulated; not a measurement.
{"title": "Ordered monolayers of R–PO(OH)₂ (R = octadecyl) on bare Au(111)", "method": "Plane-wave PAW DFT in VASP 6.6.1, at 0 K with no vibrations. rev-vdW-DF2 relaxed the structures, and r²SCAN+rVV10, optB88-vdW and BEEF-vdW are single points on those. The three vdW-DFs use VASP's recommended PAW datasets at 500 eV, and r²SCAN+rVV10 harder ones at 600 eV. The single points have real-space projectors, a dipole correction and on a metal a finer mesh of k-points than the relaxations. Smearing is Gaussian, of 0.15 eV on a metal and otherwise 0.03, and energies are extrapolated to none. At each density, rigid molecules with extended chains were packed from random starts, the learned potential PET-MAD-S with D3 relaxed and varied the best of those, and DFT relaxed the lowest few. The free molecule is the lowest of up to four conformers, with its chain extended. A second search on the potential began from the lowest arrangements of the heads and their protons that it had found with ethyl tails.", "known_errors": "This kind of calculation missed our marks against measured monolayers, each of which was compared at its measured density, or else at the one with the lowest energy per molecule. For 33 layers the change of work function was off by 0.5 to 0.6 eV (69 to 87%, by the functional), mostly too negative, which is about as poor as guessing one value. Only 8 of those were measured from a clean face, and there rev-vdW-DF2 was off by 0.4 eV (56%). The tilts of 22 were off by 23° (109%), mostly too large. The thicknesses of 13 were off by 18%, and the densities of 18 by 19%, both mostly too small. The energies are unchecked. A second, harder search of 55 random layers found a packing over 0.1 eV lower for 3 of them, by up to 0.3 eV (16%). It moved their changes of work function, which depend strongly on the packing, by about 0.14 eV (12%) on average, and by up to 1.6 eV. Finer k-points moved 16 layers' energies by at most 0.02 eV (0.3% on average). The layer is a perfect crystal with at most three molecules in its cell, on a flat face. So small a cell can space the heads unevenly, which overstates a layer's crowding. A real layer has disordered chains, domains and pinholes, and may rebuild the face, as thiolates do on Cu, Ag and Au by binding adatoms. The search started from the stated form of the head, with acidic protons free to move, so another form may be lower. No barrier to forming the layer, or to its falling apart, was calculated. The energies leave out the entropy that a gas loses on binding, and any solvent, so they don't by themselves say which density forms. ", "face": {"name": "bare Au(111)", "made": "The slab was cut from the bulk crystal, with 4 atomic layers. The lowest 2 are held at the bulk's places. It keeps the lattice constants of r²SCAN+rVV10, and was relaxed again in each layer's own cell.", "caveat": "The slab lacks the real face's herringbone reconstruction."}, "molecule": {"formula": "C₁₈H₃₉O₃P", "smiles": "OP(=O)(O)CCCCCCCCCCCCCCCCCC", "R": "octadecyl"}, "equation": "R–PO(OH)₂ → RPO₃H* + ½ H₂", "notation": "* marks what is on the face, and a negative energy is downhill from the clean face and the gas. A tilt is from the face's normal, and the thickness runs from the clean face's highest atom to each molecule's highest, both other than H, and is averaged over the cell's molecules. The change of work function is that of the vacuum level over the face, against that under the slab.", "layers": [{"molecules_per_nm²": 4.58, "area_per_molecule_Å²": 21.8, "molecules_in_the_cell": 1, "k_points": "9×9", "energy_of_the_equation_per_molecule_eV": {"rev-vdW-DF2": -1.89, "r²SCAN+rVV10": -2.09, "optB88-vdW": -2.65, "BEEF-vdW": -1.07}, "energy_per_area_in_rev-vdW-DF2_eV_per_nm²": -8.7, "change_of_work_function_eV": {"rev-vdW-DF2": -1.15, "r²SCAN+rVV10": -0.99, "optB88-vdW": -1.1, "BEEF-vdW": -0.9}, "work_function_of_the_clean_slab_eV": {"rev-vdW-DF2": 5.44, "r²SCAN+rVV10": 5.25, "optB88-vdW": 5.46, "BEEF-vdW": 5.33}, "tilt_of_each_tail_degrees": [38], "thickness_Å": 21.3, "gauche_bonds_within_the_cell's_tails": 0, "each_molecule's_bonds_to_the_face_Å": ["O–Au 2.20, O–Au 2.34"], "packings_relaxed_with_the_potential": 237, "DFT's_other_packings_above_it_eV_per_molecule": [0.0, 0.05, 0.07]}, {"molecules_per_nm²": 3.92, "area_per_molecule_Å²": 25.5, "molecules_in_the_cell": 2, "k_points": "4×9", "energy_of_the_equation_per_molecule_eV": {"rev-vdW-DF2": -1.85, "r²SCAN+rVV10": -2.02, "optB88-vdW": -2.58, "BEEF-vdW": -1.1}, "energy_per_area_in_rev-vdW-DF2_eV_per_nm²": -7.3, "change_of_work_function_eV": {"rev-vdW-DF2": -0.84, "r²SCAN+rVV10": -0.7, "optB88-vdW": -0.79, "BEEF-vdW": -0.6}, "work_function_of_the_clean_slab_eV": {"rev-vdW-DF2": 5.49, "r²SCAN+rVV10": 5.3, "optB88-vdW": 5.51, "BEEF-vdW": 5.39}, "tilt_of_each_tail_degrees": [48, 48], "thickness_Å": 18.9, "gauche_bonds_within_the_cell's_tails": 0, "each_molecule's_bonds_to_the_face_Å": ["O–Au 2.20, O–Au 2.42", "O–Au 2.20, O–Au 2.39"], "packings_relaxed_with_the_potential": 236, "DFT's_other_packings_above_it_eV_per_molecule": [0.13, 0.13, 0.17]}, {"molecules_per_nm²": 3.43, "area_per_molecule_Å²": 29.1, "molecules_in_the_cell": 1, "k_points": "7×8", "energy_of_the_equation_per_molecule_eV": {"rev-vdW-DF2": -1.85, "r²SCAN+rVV10": -1.96, "optB88-vdW": -2.57, "BEEF-vdW": -1.24}, "energy_per_area_in_rev-vdW-DF2_eV_per_nm²": -6.4, "change_of_work_function_eV": {"rev-vdW-DF2": -0.82, "r²SCAN+rVV10": -0.69, "optB88-vdW": -0.76, "BEEF-vdW": -0.6}, "work_function_of_the_clean_slab_eV": {"rev-vdW-DF2": 5.45, "r²SCAN+rVV10": 5.26, "optB88-vdW": 5.46, "BEEF-vdW": 5.34}, "tilt_of_each_tail_degrees": [52], "thickness_Å": 17.2, "gauche_bonds_within_the_cell's_tails": 0, "each_molecule's_bonds_to_the_face_Å": ["O–Au 2.25, O–Au 2.33"], "packings_relaxed_with_the_potential": 240, "DFT's_other_packings_above_it_eV_per_molecule": [0.1, 0.14, 0.17]}], "between_the_densities": {"molecules_per_nm²_with_the_lowest_energy_per_molecule": {"rev-vdW-DF2": 4.58, "r²SCAN+rVV10": 4.58, "optB88-vdW": 4.58, "BEEF-vdW": 3.43}, "one_density_is_within_0.05_eV_of_the_lowest_in_every_method": false, "energy_of_each_added_molecule_eV": {"from 3.43 to 3.92 per nm²": {"rev-vdW-DF2": -1.9, "r²SCAN+rVV10": -2.4, "optB88-vdW": -2.7, "BEEF-vdW": -0.1}, "from 3.92 to 4.58 per nm²": {"rev-vdW-DF2": -2.2, "r²SCAN+rVV10": -2.5, "optB88-vdW": -3.1, "BEEF-vdW": -0.9}}, "note": "An added molecule's energy is a small difference between two layers, which magnifies their errors several times."}, "structure_of_one_layer": {"molecules_per_nm²": 4.58, "cell_Å": [[-0.0, 5.022, 0.0], [-4.349, -2.511, 0.0], [0.0, 0.0, 54.0]], "atoms_Å": ["Au -2.90 1.67 1.00 held", "Au -1.45 0.84 3.37 held", "Au -0.01 -0.00 5.75", "Au -2.92 1.63 8.10", "Au -1.45 -0.84 1.00 held", "Au 0.00 3.35 3.37 held", "Au -2.93 -0.00 5.76", "Au -1.48 -0.86 8.10", "Au 0.00 1.67 1.00 held", "Au -2.90 -1.67 3.37 held", "Au -1.46 2.49 5.76", "Au -0.03 1.65 8.16", "O -4.42 -1.06 10.49", "P -4.01 -2.45 11.00", "O -2.85 -3.14 10.29", "O -5.30 -3.43 10.94", "C -3.53 -2.32 12.74", "C -3.18 -3.68 13.35", "C -2.52 -3.55 14.72", "C -2.17 -4.89 15.36", "C -1.46 -4.76 16.70", "C -1.11 -6.10 17.34", "C -0.38 -5.97 18.67", "C -0.04 -7.31 19.32", "C 0.69 -7.16 20.66", "C 1.03 -8.50 21.32", "C 1.74 -8.35 22.66", "C 2.07 -9.68 23.33", "C 2.77 -9.52 24.68", "C 3.09 -10.85 25.36", "C 3.78 -10.68 26.72", "C 4.10 -12.00 27.42", "C 4.77 -11.82 28.78", "C 5.08 -13.15 29.47", "H -5.05 -4.40 10.85", "H -2.66 -1.65 12.74", "H -4.34 -1.82 13.29", "H -4.09 -4.30 13.43", "H -2.50 -4.22 12.66", "H -1.60 -2.94 14.62", "H -3.18 -2.97 15.40", "H -3.10 -5.49 15.48", "H -1.54 -5.47 14.66", "H -0.54 -4.17 16.57", "H -2.09 -4.18 17.40", "H -2.04 -6.69 17.49", "H -0.49 -6.69 16.64", "H -1.00 -5.37 19.37", "H 0.54 -5.38 18.52", "H 0.58 -7.90 18.62", "H -0.97 -7.89 19.47", "H 0.07 -6.56 21.35", "H 1.62 -6.58 20.51", "H 0.10 -9.08 21.46", "H 1.66 -9.10 20.63", "H 2.67 -7.76 22.52", "H 1.11 -7.74 23.34", "H 2.71 -10.28 22.65", "H 1.14 -10.26 23.46", "H 2.13 -8.91 25.35", "H 3.70 -8.94 24.55", "H 2.16 -11.43 25.49", "H 3.74 -11.46 24.70", "H 4.71 -10.10 26.59", "H 3.14 -10.06 27.38", "H 4.75 -12.61 26.77", "H 3.16 -12.58 27.55", "H 5.70 -11.24 28.65", "H 4.12 -11.21 29.43", "H 4.16 -13.72 29.66", "H 5.74 -13.78 28.84", "H 5.59 -13.00 30.44"]}, "run_times": ["rev-vdW-DF2 relaxation of a molecule in VASP, with the learned potential PET-MAD-S choosing the steps, 3 runs (61 atoms): 573 to 789 s each on 32 vCPUs (AMD EPYC).", "single points of a molecule in VASP, in rev-vdW-DF2, optB88-vdW, BEEF-vdW (61 atoms): 480 s on 32 vCPUs (AMD EPYC).", "single points of a molecule in VASP, in r²SCAN+rVV10 (61 atoms): 666 s on 32 vCPUs (Intel Xeon).", "rev-vdW-DF2 relaxation of a molecule in VASP, with the learned potential PET-MAD-S choosing the steps (2 atoms): 160 s on 8 vCPUs (AMD EPYC).", "single points of a molecule in VASP, in rev-vdW-DF2, optB88-vdW, BEEF-vdW (2 atoms): 206 s on 8 vCPUs (AMD EPYC).", "single points of a molecule in VASP, in r²SCAN+rVV10 (2 atoms): 183 s on 8 vCPUs (AMD EPYC).", "search over packings with the learned potential PET-MAD-S and D3, 12 runs (24 to 76 atoms): 103 to 702 s each on 16 vCPUs (AMD EPYC, Intel Xeon).", "rev-vdW-DF2 relaxation in VASP, with the learned potential PET-MAD-S choosing the steps, 12 runs (72 to 148 atoms): 1,145 to 7,284 s each on 32 vCPUs (AMD EPYC, Intel Xeon).", "rev-vdW-DF2 relaxation in VASP, with the learned potential PET-MAD-S choosing the steps, 6 runs (12 to 28 atoms): 529 to 1,298 s each on 16 vCPUs (AMD EPYC).", "single points in VASP, in rev-vdW-DF2, optB88-vdW, BEEF-vdW, 3 runs (72 to 148 atoms): 1,358 to 3,694 s each on 32 vCPUs (AMD EPYC, Intel Xeon).", "single points in VASP, in r²SCAN+rVV10, 6 runs (12 to 148 atoms): 2,351 to 9,756 s each on 32 vCPUs (AMD EPYC).", "single points in VASP, in rev-vdW-DF2, with spin, 3 runs (72 to 148 atoms): 686 to 1,652 s each on 32 vCPUs (AMD EPYC).", "single points in VASP, in rev-vdW-DF2, optB88-vdW, BEEF-vdW, 3 runs (12 to 28 atoms): 1,012 to 4,192 s each on 16 vCPUs (AMD EPYC, Intel Xeon).", "search over packings with the learned potential PET-MAD-S and D3, 6 runs (52 to 148 atoms): 321 to 943 s each on 32 vCPUs (AMD EPYC)."]}